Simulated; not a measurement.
{"series": "Paramagnetic pairs with N on a site of O in rutile GeO₂, at the charge +1", "what_changes": "its partner (a small v is a vacancy)", "about": "These values are gathered from the members' own records, and the series may have further members that aren't given here. A pair of members is compared in the methods that have both. The methods disagree on it if two put it in opposite orders, each by more than any stated margin, and it's otherwise too close to tell if one is within that margin. Signs are counted likewise. A percentage is null where the mean size is within the margin. Agreement between methods doesn't show that they're right.", "quantities": [{"quantity": "the principal hyperfine coupling of ⁷³Ge, for the shell and along the axis where it's largest in HSE06, in MHz", "methods_and_checks": ["These are calculated by DFT in VASP, in HSE06, a dielectric-dependent PBE0, r²SCAN and PBEsol, all at HSE06's static structure, with no spin–orbit coupling. Even in the hybrids, a small isotropic part can be off by tens of per cent or more for that reason, as each record's tests on radicals show. Each cell has one k-point. For the same spin density a coupling goes as 1/S. Against measured couplings, HSE06's median error in size was 7% for nuclei other than transition-metal guests' own, which passed our check, and 39% for those, which missed it: d³ and d⁵ ions were too small, and the d⁷ and d⁸ ions of Co, Ni and Cu too large."], "members": [{"member": "Al_Ge, S = 1/2", "note": "never the lowest charge", "HSE06": 14.7, "DD-PBE0": 14.5, "r²SCAN": 15.5, "PBEsol": 14.4}, {"member": "As_Ge, S = 1/2", "HSE06": 18.0, "DD-PBE0": 17.9, "r²SCAN": 17.4, "PBEsol": 16.1}, {"member": "F_O, S = 1/2", "HSE06": 23.7, "DD-PBE0": 23.6, "r²SCAN": 22.9, "PBEsol": 21.2}, {"member": "H_i, S = 1/2", "HSE06": 22.5, "DD-PBE0": 22.3, "r²SCAN": 21.7, "PBEsol": 20.1}, {"member": "N_O, S = 1/2", "note": "never the lowest charge", "HSE06": -26.0, "DD-PBE0": -25.9, "r²SCAN": -29.5, "PBEsol": -32.3}], "agreement": {"margin": 1.0, "all methods": {"on_each_member's_sign": {"agree": 5, "disagree": 0}, "on_each_pair's_order": {"agree": 10, "disagree": 0}}, "DD-PBE0 against HSE06": {"on_each_member's_sign": {"agree": 5, "disagree": 0}, "on_each_pair's_order": {"agree": 10, "disagree": 0}, "mean_difference": -0.1, "mean_absolute_difference_as_percent_of_the_mean_size": 0.7, "mean_absolute_difference_in_changes_between_members_as_percent_of_their_mean_size": 0.7}, "r²SCAN against HSE06": {"on_each_member's_sign": {"agree": 5, "disagree": 0}, "on_each_pair's_order": {"agree": 10, "disagree": 0}, "mean_difference": -0.98, "mean_absolute_difference_as_percent_of_the_mean_size": 6.2, "mean_absolute_difference_in_changes_between_members_as_percent_of_their_mean_size": 8.2}, "PBEsol against HSE06": {"on_each_member's_sign": {"agree": 5, "disagree": 0}, "on_each_pair's_order": {"agree": 10, "disagree": 0}, "mean_difference": -2.68, "mean_absolute_difference_as_percent_of_the_mean_size": 12.8, "mean_absolute_difference_in_changes_between_members_as_percent_of_their_mean_size": 11.8}}}, {"quantity": "the principal hyperfine coupling of ¹⁷O, for the shell and along the axis where it's largest in HSE06, in MHz", "methods_and_checks": ["These are calculated by DFT in VASP, in HSE06, a dielectric-dependent PBE0, r²SCAN and PBEsol, all at HSE06's static structure, with no spin–orbit coupling. Even in the hybrids, a small isotropic part can be off by tens of per cent or more for that reason, as each record's tests on radicals show. Each cell has one k-point. For the same spin density a coupling goes as 1/S. Against measured couplings, HSE06's median error in size was 7% for nuclei other than transition-metal guests' own, which passed our check, and 39% for those, which missed it: d³ and d⁵ ions were too small, and the d⁷ and d⁸ ions of Co, Ni and Cu too large."], "members": [{"member": "Al_Ge, S = 1/2", "note": "never the lowest charge", "HSE06": -38.6, "DD-PBE0": -38.6, "r²SCAN": -44.7, "PBEsol": -35.5}, {"member": "As_Ge, S = 1/2", "HSE06": -15.9, "DD-PBE0": -15.9, "r²SCAN": -17.9, "PBEsol": -16.7}, {"member": "F_O, S = 1/2", "HSE06": -14.5, "DD-PBE0": -14.4, "r²SCAN": -16.2, "PBEsol": -15.4}, {"member": "H_i, S = 1/2", "HSE06": -15.1, "DD-PBE0": -15.1, "r²SCAN": -17.0, "PBEsol": -16.3}, {"member": "N_O, S = 1/2", "note": "never the lowest charge", "HSE06": -20.7, "DD-PBE0": -20.6, "r²SCAN": -28.1, "PBEsol": -26.3}], "agreement": {"margin": 1.0, "all methods": {"on_each_member's_sign": {"agree": 5, "disagree": 0}, "on_each_pair's_order": {"agree": 8, "disagree": 0, "too_close_to_tell": 2}}, "DD-PBE0 against HSE06": {"on_each_member's_sign": {"agree": 5, "disagree": 0}, "on_each_pair's_order": {"agree": 8, "disagree": 0, "too_close_to_tell": 2}, "mean_difference": 0.04, "mean_absolute_difference_as_percent_of_the_mean_size": 0.2, "mean_absolute_difference_in_changes_between_members_as_percent_of_their_mean_size": 0.6}, "r²SCAN against HSE06": {"on_each_member's_sign": {"agree": 5, "disagree": 0}, "on_each_pair's_order": {"agree": 8, "disagree": 0, "too_close_to_tell": 2}, "mean_difference": -3.82, "mean_absolute_difference_as_percent_of_the_mean_size": 18.2, "mean_absolute_difference_in_changes_between_members_as_percent_of_their_mean_size": 29.0}, "PBEsol against HSE06": {"on_each_member's_sign": {"agree": 5, "disagree": 0}, "on_each_pair's_order": {"agree": 8, "disagree": 0, "too_close_to_tell": 2}, "mean_difference": -1.08, "mean_absolute_difference_as_percent_of_the_mean_size": 11.1, "mean_absolute_difference_in_changes_between_members_as_percent_of_their_mean_size": 33.1}}}]}